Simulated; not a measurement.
{"series": "Pairs of a vacancy of P with a defect on a site of Ga in zinc-blende GaP, at the charge +2", "what_changes": "the partner", "about": "These values are gathered from the members' own records, and the series may have further members that aren't given here. A pair of members is compared in the methods that have both. The methods disagree on it if two put it in opposite orders, each by more than any stated margin, and it's otherwise too close to tell if one is within that margin. Signs are counted likewise. A percentage is null where the mean size is within the margin. Agreement between methods doesn't show that they're right.", "quantities": [{"quantity": "the relaxation volume with the Fermi level tied to the conduction band's edge, in Å³", "methods_and_checks": ["Plane-wave PAW DFT, from supercells' stresses, with each method on its own lattice. Against measurements, and as a share of their mean size, HSE06 missed the volumes of 12 dopants in Si, Ge, GaAs and diamond by 20% on average, the pressure shifts of 16 levels in Si, Ge, GaAs and InP by 19%, and the traceless dipoles of 6 defects in Si and diamond by 26%, with every clear sign right. Most of those levels' shifts are largely the band's own. No other host was checked, and so no oxide or nitride."], "members": [{"member": "Si on a site of Ga", "note": "In the search this pair lay above its separated parts at every Fermi level, so it isn't bound, and would last only while they can't move.", "HSE06": -4.2, "DD-r²SCAN": -4.0, "r²SCAN": -4.5}, {"member": "Zn on a site of Ga", "HSE06": 11.8, "DD-r²SCAN": 11.2, "r²SCAN": 10.8}], "agreement": {"margin": 0.7, "all methods": {"on_each_member's_sign": {"agree": 2, "disagree": 0}, "on_each_pair's_order": {"agree": 1, "disagree": 0}}, "DD-r²SCAN against HSE06": {"on_each_member's_sign": {"agree": 2, "disagree": 0}, "on_each_pair's_order": {"agree": 1, "disagree": 0}, "mean_difference": -0.2, "mean_absolute_difference_as_percent_of_the_mean_size": 5.0, "mean_absolute_difference_in_changes_between_members_as_percent_of_their_mean_size": 5.0}, "r²SCAN against HSE06": {"on_each_member's_sign": {"agree": 2, "disagree": 0}, "on_each_pair's_order": {"agree": 1, "disagree": 0}, "mean_difference": -0.65, "mean_absolute_difference_as_percent_of_the_mean_size": 8.1, "mean_absolute_difference_in_changes_between_members_as_percent_of_their_mean_size": 4.4}}}]}